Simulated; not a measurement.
{"formula": "GeB3", "space_group": "Imma", "property": "effective masses", "method": {"name": "r²SCAN without spin–orbit coupling or phonons, as the bare bands' conductivity masses, averaged over each edge's carriers at 300 K", "program": "The DFT code and BoltzTraP2 26.3.1", "known_error": "In our tests against HSE06 with spin–orbit coupling, r²SCAN's mean masses were 8% off for the electrons of 12 semiconductors and 13% off for the holes of nine, which were mostly too light."}, "notes": ["A carrier's mass is the harmonic mean over directions.", "The distance to the next band is the least at one k-point, among the states within 0.1 eV of the edge.", "Coordinates of k are in the reciprocal axes of the conventional cell.", "The remaining notes are on the crystal's structure and ground state.", "The gap in r²SCAN is typically 20 to 30% too narrow, by our tests."], "structure": {"cell": {"a": 8.471, "b": 12.801, "c": 6.273}, "sites": [["Ge", "8h", 0, 0.1521, 0.0037], ["Ge", "8i", 0.2262, 0.25, 0.5595], ["B", "8h", 0, 0.0673, 0.7254], ["B", "8h", 0, 0.072, 0.2803], ["B", "16j", 0.1086, 0.1099, 0.5031], ["B", "16j", 0.1749, 0.0015, 0.3449]], "relaxed_in": "r²SCAN", "starting_structure": "a guess, made by putting other elements into another crystal's structure, and relaxing or resizing it with learned potentials"}, "values": {"electron_mass_mₑ": 0.61, "electron_masses_by_direction_mₑ": {"along b": 0.34, "along c": 0.73, "along a": 1.6}, "electron_density_of_states_mass_mₑ": 1.6, "effective_density_of_conduction_states_at_300_K_per_cm3": 4.9e+19, "conduction_bottom_at": "near k = (0, 0.41, 0)", "distance_to_the_next_conduction_band_eV": 0.41, "hole_mass_mₑ": 0.95, "hole_masses_by_direction_mₑ": {"along c": 0.58, "along a": 1.2, "along b": 1.6}, "hole_density_of_states_mass_mₑ": 2.1, "effective_density_of_valence_states_at_300_K_per_cm3": 7.4e+19, "valence_top_at": "near k = (0, 0.52, 0)", "distance_to_the_next_valence_band_eV": 0.0}, "ground_state": {"method": "r²SCAN", "program": "dft", "energy_above_hull_meV_per_atom": 0, "magnetic_order": "none"}, "run_times": {"this_property": ["r²SCAN single point with band energies, 6 runs (32 atoms, 32 k-points): from 9 s (bands at 34 k-points) to 50 s (bands at 320 k-points) on 16 vCPUs, summing to 3.8 min.", "r²SCAN single point with band energies (32 atoms, 32 k-points, bands at 1 k-point): 8 s on 4 vCPUs (AMD EPYC).", "BoltzTraP2, band interpolation and Boltzmann transport (32 atoms, 6 bands, 717 irreducible k-points): 14 s on 4 vCPUs (Intel Xeon).", "Together these used 62 vCPU-minutes."]}}